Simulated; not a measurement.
{"formula": "LaAl", "space_group": "Pbcm", "property": "orbital make-up of the electronic states", "method": {"name": "r²SCAN, with Löwdin's projections of the states", "program": "our DFT code", "known_error": "In our tests on 61 crystals, our DFT code and VASP agreed within 0.05 eV on a centre and 1 point on a share nine times in ten, but another choice of orbitals often changes a share by 10 to 60% of itself, and typically moves a centre by 0.1 eV, or by 0.3 for an early metal's d and 0.7 for a metal's p."}, "notes": ["Our DFT code projects the states on free atoms' orbitals, made orthogonal by Löwdin's method, and our own script averages over energy, so counts and shares are approximate.", "A shell's centre is the mean energy of the middle 80% of its filled states, over all its element's atoms, and its marks are the means around their 10% and 90% points. Its count includes its share of the bonds, so a formally empty shell has one too.", "Energies are from the Fermi level, and states are counted down to −12 eV, or −17 for La 5d and Al 3p. A shell may have gaps between its marks, so its centre is a mean and needn't be a level. Weight in a distant band can pull a mark far out, and the centre too.", "Densities of states are of both spins, and are converged to about 5%, except beside narrow peaks and in dips. Those at the Fermi level are averaged over about 0.1 eV, so beside a steep edge they take in its tail.", "The rest of the states lies in shells that aren't named, such as most elements' outer s, or in no orbital, as between the atoms. Most metals' empty p shells aren't projected on, so their neighbours' counts and shares take in part of that weight.", "The d shell of La is wide enough to take in part of the neighbours' states, so its weight in the filled states and at the Fermi level can be too high.", "The f shell of La is empty in the free atom, so its count is mixed in from other states, and its weight in the filled states and at the Fermi level depends much on the projection."], "values": {"filled_shells": {"La 5d": {"electrons_per_atom": 2.3, "centre_eV": -1.65, "lower_mark_eV": -4.7, "upper_mark_eV": -0.4}, "La 4f": {"electrons_per_atom": 0.1, "centre_eV": -1.07, "lower_mark_eV": -3.2, "upper_mark_eV": -0.3}, "Al 3p": {"electrons_per_atom": 2.1, "centre_eV": -1.99, "lower_mark_eV": -5.2, "upper_mark_eV": -0.5}}, "states_at_the_fermi_level_per_eV_per_atom": 0.3, "mean_states_per_eV_per_atom_in_ranges_from_the_fermi_level": {"−1.5 to 0 eV": 0.78, "−0.3 to 0 eV": 0.38, "0 to 0.3 eV": 0.61, "0 to 1.5 eV": 1.04}, "shares_at_the_fermi_level_percent": {"La 5d": 60, "Al 3p": 22, "La 4f": 7, "the rest": 10}, "states_at_the_fermi_level_per_eV_per_atom_of_its_element": {"La 5d": 0.37, "La 4f": 0.045, "Al 3p": 0.13}}, "structure": {"cell": {"a": 6.079, "b": 12.079, "c": 5.819}, "sites": [["La", "4d", 0.0896, 0.1629, 0.25], ["La", "4d", 0.334, 0.4934, 0.25], ["Al", "4c", 0.5763, 0.25, 0], ["Al", "4d", 0.1707, 0.8962, 0.25]], "relaxed_in": "r²SCAN", "starting_structure": "a guess, made by putting other elements into another crystal's structure, and relaxing or resizing it with learned potentials"}, "ground_state": {"method": "r²SCAN", "program": "our DFT code", "energy_above_hull_meV_per_atom": 0, "magnetic_order": "none"}, "notes_on_the_results": {"notes": ["Within 1.5 eV of the Fermi level the density of states, per eV and atom and averaged over about 0.1 eV, is highest (1.47) at the upper end of that range. Within 1.5 eV of the Fermi level it is lowest (0.27) at −0.05 eV."]}, "run_times": {"this_property": ["Our DFT code, r²SCAN single point with density of states (16 atoms, 108 k-points, 726-point k-mesh for the density of states): 45 s on 16 vCPUs (AMD EPYC)."]}}